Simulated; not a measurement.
{"formula": "ZrFeC", "space_group": "P-62m", "property": "plasma frequency and Fermi velocity", "method": {"name": "r²SCAN", "program": "The DFT code and BoltzTraP2 26.3.1", "known_error": "In our tests on 28 metals, its plasma frequencies missed the measured ones by 13% in the median and were mostly too high, most of all in the magnets Fe and FeSn, at 1.7 and 2.6 times the measured."}, "notes": ["BoltzTraP2 interpolated the bands from 444 irreducible k-points. The sums over the Fermi surface are at 300 K, without spin–orbit coupling, averaged over magnetic domains. The plasma frequency is Drude's, unscreened. All electrons are taken to have one mean free path λ, which isn't calculated. Correlations that make electrons heavier are left out.", "These are the figures of the magnetic order that is given, and can change much with that order.", "The remaining notes are on the crystal's structure and ground state.", "r²SCAN can give a metal moments that are too large, or that the real one lacks, and can choose the wrong order."], "caution": "The crystal's structure or ground state is in some doubt; see the notes after the results.", "structure": {"cell": {"a": 6.116, "c": 3.21}, "sites": [["Zr", "3f", 0.408, 0, 0], ["Fe", "3g", 0.7638, 0, 0.5], ["C", "1a", 0, 0, 0], ["C", "2d", "1/3", "2/3", 0.5]], "relaxed_in": "r²SCAN", "starting_structure": "a guess, made by putting other elements into a known structure and scaling its cell"}, "values": {"plasma_frequency_eV": 2.37, "rms_fermi_velocity_1e5_m_per_s": 2.69, "resistivity_times_mean_free_path_1e-16_ohm_m2": 26.4, "lowest_plasma_frequency_eV": 1.39, "highest_plasma_frequency_eV": 3.6, "resistivity_times_mean_free_path_along_best_axis_1e-16_ohm_m2": 12.6, "resistivity_times_mean_free_path_along_worst_axis_1e-16_ohm_m2": 58.2}, "ground_state": {"method": "r²SCAN", "program": "dft", "energy_above_hull_meV_per_atom": 423, "magnetic_order": "antiferromagnetic", "kind_of_order_is_decided_in_this_method": false}, "notes_on_the_results": {"notes": ["The plasma frequency is 1.39 eV in the ab plane and 3.60 along c, with a root mean square of 2.37. On their own k-mesh, these sums have 0.34 states per eV and atom at the Fermi level.", "The resistivity times λ is 58.2 × 10⁻¹⁶ Ω m² in the ab plane and 12.6 along c, with a harmonic mean of 26.4.", "The remaining notes are on the crystal's structure and ground state.", "The magnetic order is undecided, since the lowest states are too close to rank with confidence.", "In its magnetic order, a distortion strains the crystal by up to 0.3% and shifts atoms by up to 0.02 Å, which is averaged out in the structure that is given."]}, "run_times": {"this_property": ["r²SCAN single point with band energies, 5 runs (18 atoms, 480 k-points, spin-polarised): from 75 s (bands at 78 k-points) to 2.0 min (bands at 320 k-points) on 16 vCPUs (AMD EPYC), summing to 8.1 min.", "BoltzTraP2, band interpolation and Boltzmann transport, 3 runs (18 atoms, 18 bands): from 4 s (78 irreducible k-points) to 4 s (444 irreducible k-points) on 4 vCPUs (Intel Xeon), summing to 12 s.", "Together these used 2.2 vCPU-hours."]}}